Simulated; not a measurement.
{"film": "amorphous In–Ga–Zn oxide (In:Ga:Zn = 2:1:1)", "defect": "one added Cl", "series": "Added Cl atoms in amorphous In–Ga–Zn oxide (In:Ga:Zn = 2:1:1), from site to site", "method": "Plane-wave PAW DFT in our DFT code, at the one k-point (¼, ¼, ¼) and at the film's own fixed lattice. r²SCAN found the structures, with the middle of a smooth cutoff at 330 eV in the searches and then at 540 eV. HSE06, DD-PBE0 and HISS are single points at those structures, at 510 eV. DD-PBE0 has 1/ε∞ = 0.267 of exact exchange, by the film's calculated ε∞, and HISS is a double range-separated hybrid. An even number of electrons was relaxed without spin, and then tested for a lower magnetic state in r²SCAN, but not in the hybrids. \"HSE06, relaxed\" is no single point, but has each structure converged again in HSE06. At each charge DFT relaxed starting structures about the site. Where a first round of those gave a form of the wanted sort, with an even number of electrons, a learned potential proposed more. The lowest form of that sort was taken, which needn't be the lowest in the cell. Where hops were searched, it then settled, step by step, into any lower minimum that it reaches with its charge kept, either over less than 0.2 eV or, if that minimum is no hop away, by a way no higher than its lowest hop. The film wasn't annealed about it. Only the ion Cl⁻ was searched, between the film's atoms or in the place of an O that it pushes out. The first starts lay within about 3.5 Å of the chosen O, and were followed wherever they relaxed to. A hop moves the defect by over 1.5 Å, or changes which anions are bonded to each other. It keeps its charge all the way, and in r²SCAN has a barrier back of at least 0.15 eV. Ways on which the charge leaves for a band weren't aimed at, and don't count. A move of under 2.5 Å counts only if the ion both loses a metal and gains one. Changing places with an O was hardly searched. A hop may only cross the void that it's in, and leaving that can take several times as much, so the lowest doesn't show how mobile it is. A hop's barrier is r²SCAN's highest saddle over the start, with no zero-point energy or correction for images. Where it has several, those within 0.1 eV of that one were tested too, and some lower ones, as where its prefactor is large. Its rate adds the waiting time over any of them that lengthens the wait by a quarter or more in some method. An untested one may still be the slowest. A rate is along that one way, and counts no time in any minimum but the start. A hop's end may fall further. A single hop may be undone, so these aren't the activation energies of diffusion. Climbing-image nudged elastic bands (NEBs) ran towards the likeliest neighbouring minima. A saddle was sought at each hump, and any that converged was relaxed down both sides, until saddles, or NEBs with no hump, joined the two ends, or a few rounds had run. The lowest hops found are given, with each sort of end in turn. Rates are from harmonic transition-state theory with quantum modes and no thermal expansion, times Skodje and Truhlar's tunnelling factor for a parabolic barrier. A prefactor is one saddle's rate divided by exp(−barrier/kT), so it includes the zero-point energy, which the barrier leaves out. Every method's rate has r²SCAN's prefactor, in which any other mode within 15 cm⁻¹ of zero counts as 15. The modes are the whole cell's, at the lower cutoff. Structures and charges are r²SCAN's. A way that was still unjoined after a few rounds of NEBs was dropped, unless those put it under every joined hop, in which case more were run. In, Ga and Zn count as bonded to O, F or N within 2.65, 2.35 and 2.5 Å, and to Cl within 0.35 more. Two anions are bonded within 2.1 Å, or 2.3 with Cl. A metal's count of O leaves out an added O₂. Its bond to O is broken or made if it passes that length by 0.15 Å on both sides.", "film's_making": "The film is modelled by 8 cubic, periodic and stoichiometric cells of 171 atoms, with no surface and no hydrogen of their own. A learned potential cooled each from a melt, at 10 K/ps from 1,900 to 700 K, at no pressure. r²SCAN relaxed the cells to zero pressure, though a cube keeps a shear stress of about 1 GPa, and aged them: it put a vacancy (neutral, and +2) or a proton at each O, or a hydride beside each metal atom, relaxed, undid that and relaxed again, and kept any form that was over 0.04 eV lower with no O–O or metal–metal bond. A wider search can still find lower ones. A sputtered or ALD film isn't made so, and its structure may differ.", "known_errors": "At 14 sites of seven such defects in two compositions, r²SCAN's search was repeated with about twice the starts and paths. Two, of F and Cl in an O's place, found lower starts and hadn't ended. Of the others' 14 lowest barriers, eight stayed within 0.05 eV, and six fell, by 3 to 23%, so a lower hop is often missed. Converged again in cells four times as large, in r²SCAN at the lower cutoff, 13 barriers moved by 0.06 eV (root mean square; 4% of their mean), and one of them by about 20%. Another, which moves 26 atoms, didn't converge there. At the same structures, 94 r²SCAN barriers, none of them O₂'s, differed in VASP by 0.05 eV (root mean square; 4% of their mean), and the oxide ion's by 9%. Against the RPA at the same structures, 131 barriers of F, Cl, N₂ and the oxide ion differed by 8% in r²SCAN, 4% in HSE06, 5% in DD-PBE0 and 14% in HISS (root mean squares, over their mean of 1.3 eV). These defects' prefactors weren't tested, and nor was the harmonic approximation.", "lab_check": "We know of no measured barrier or rate that is surely this defect's, so these values are unchecked.", "cell": {"atoms": "In36 Ga18 Zn18 O99", "side_Å": 13.19, "film's_density_g/cm³": 6.1}, "site": "cell 5, site 77, an O that was chosen at random, apart from its cell's others", "charges": [{"charge": "−1", "start": {"it_is": "a chloride ion", "its_anions": [{"atom": "Cl", "its_metals_(and_how_many_O_each_has)": "In at 2.58 Å (5 O), In at 2.65 Å (4 O)", "Bader_charge_e": -0.65}]}, "search": "21 relaxations at neighbouring places, 27 NEBs and 6 saddles, some of which may be the same", "hops": [{"hop": "Cl moves to another place", "its_move_Å": 4.13, "its_metals": {"kept": "none", "lost": "In2", "gained": "In2Zn"}, "saddles_on_the_way": 2, "film's_change": {"furthest_move": "Cl by 4.13 Å", "move_over_0.5_Å": "1 Cl and 5 O", "bonds_broken": "2 In–O and 1 Zn–O", "bonds_made": "2 Zn–O"}, "saddle": {"its_unstable_mode_moves_most": "O", "its_anions": [{"atom": "Cl", "its_metals_(and_how_many_O_each_has)": "In at 2.57 Å (4 O), In at 2.78 Å (4 O), Zn at 2.83 Å (4 O), In at 2.93 Å (5 O)", "Bader_charge_e": -0.67}], "moving_O's_metals": "Ga at 1.82 Å (4 O), Zn at 1.94 Å (4 O), Zn at 1.98 Å (4 O)", "atoms_within_3.5_Å_of_the_moving_O_xyz": "O 0.00 0.00 0.00; Ga -0.03 -0.98 1.53; Zn 0.54 -0.26 -1.84; Zn -0.48 1.91 0.20; O 2.19 0.67 -1.37; O 1.17 0.15 2.45; O -1.83 -0.99 1.83; O -2.46 1.63 -0.16; In 2.85 0.58 0.61; O -0.95 1.02 -2.70; Ga -2.89 0.38 1.18; Zn -2.73 0.22 -1.69; O -0.69 2.31 2.13; O -0.20 -1.82 -2.82; O 0.33 3.26 -1.02; O 0.67 -2.48 2.32", "imaginary_wavenumber_cm⁻¹": 63}, "end": {"it_is": "a chloride ion", "its_anions": [{"atom": "Cl", "its_metals_(and_how_many_O_each_has)": "Zn at 2.45 Å (4 O), In at 2.53 Å (4 O), In at 2.98 Å (5 O)", "Bader_charge_e": -0.67}]}, "end_over_the_start_eV": {"r²SCAN": 1.6, "HSE06": 1.53, "DD-PBE0": 1.5, "HISS": 1.43, "HSE06, relaxed": 1.53}, "barrier_eV": {"r²SCAN": 1.82, "HSE06": 1.78, "DD-PBE0": 1.76, "HISS": 1.7, "HSE06, relaxed": 1.78}, "barrier's_range_across_methods": {"eV": 0.12, "percent_of_their_mean": 7}, "zero-point_change_eV": 0.05, "other_saddles_that_slow_it": [{"over_r²SCAN's_highest_eV": {"r²SCAN": -0.05, "HSE06": -0.04, "DD-PBE0": -0.03, "HISS": -0.02}, "imaginary_wavenumber_cm⁻¹": 61, "zero-point_change_eV": 0.03, "prefactor_THz": {"100 °C": 0.44, "250 °C": 0.51, "400 °C": 0.54}}], "rates": {"100 °C": {"prefactor_THz": 0.39, "log10_of_the_rate_per_second": {"r²SCAN": -13.1, "HSE06": -12.5, "DD-PBE0": -12.3, "HISS": -11.5, "HSE06, relaxed": -12.5}, "range_in_decades": 1.6}, "250 °C": {"prefactor_THz": 0.49, "log10_of_the_rate_per_second": {"r²SCAN": -6.0, "HSE06": -5.6, "DD-PBE0": -5.4, "HISS": -4.9, "HSE06, relaxed": -5.6}, "range_in_decades": 1.1}, "400 °C": {"prefactor_THz": 0.54, "log10_of_the_rate_per_second": {"r²SCAN": -2.0, "HSE06": -1.8, "DD-PBE0": -1.6, "HISS": -1.2, "HSE06, relaxed": -1.7}, "range_in_decades": 0.8}}, "notes": ["Its rates count the other saddle given too, while the barrier and the prefactor beside them are those of r²SCAN's highest alone. A height over it is from single points at both saddles, as the search left them, with spin tested only at a narrow gap. Relaxed HSE06 takes HSE06's."]}, {"hop": "Cl moves to another place", "its_move_Å": 3.08, "its_metals": {"kept": "In", "lost": "In", "gained": "InGa"}, "saddles_on_the_way": 2, "film's_change": {"furthest_move": "Cl by 3.08 Å", "move_over_0.5_Å": "1 Cl, 1 O and 1 Ga", "bonds_broken": "1 In–O and 1 Ga–O", "bonds_made": "1 In–O and 1 Zn–O"}, "saddle": {"its_unstable_mode_moves_most": "O", "its_anions": [{"atom": "Cl", "its_metals_(and_how_many_O_each_has)": "Ga at 2.43 Å (3 O), In at 2.59 Å (5 O)", "Bader_charge_e": -0.67}], "moving_O's_metals": "In at 2.02 Å (5 O), Zn at 2.06 Å (4 O), In at 2.24 Å (5 O)", "atoms_within_3.5_Å_of_the_moving_O_xyz": "O 0.00 0.00 0.00; In -0.18 -0.66 1.90; Zn 0.01 -1.84 -0.93; In 1.08 0.89 -1.76; Ga -1.85 1.62 -0.83; O -1.03 0.88 -2.26; O 1.48 -1.14 -1.98; Cl -0.69 2.42 1.15; O -0.06 -2.61 0.94; O -2.31 -1.44 1.79; O 1.12 2.96 -1.28; O -1.59 -2.23 -2.06", "imaginary_wavenumber_cm⁻¹": 96}, "end": {"it_is": "a chloride ion", "its_anions": [{"atom": "Cl", "its_metals_(and_how_many_O_each_has)": "Ga at 2.40 Å (3 O), In at 2.56 Å (5 O), In at 2.90 Å (5 O)", "Bader_charge_e": -0.67}]}, "end_over_the_start_eV": {"r²SCAN": 2.27, "HSE06": 2.34, "DD-PBE0": 2.34, "HISS": 2.4, "HSE06, relaxed": 2.33}, "barrier_eV": {"r²SCAN": 2.53, "HSE06": 2.62, "DD-PBE0": 2.63, "HISS": 2.79, "HSE06, relaxed": 2.62}, "barrier's_range_across_methods": {"eV": 0.27, "percent_of_their_mean": 10}, "zero-point_change_eV": -0.01, "rates": {"100 °C": {"prefactor_THz": 1.3, "log10_of_the_rate_per_second": {"r²SCAN": -22.0, "HSE06": -23.3, "DD-PBE0": -23.4, "HISS": -25.6, "HSE06, relaxed": -23.2}, "range_in_decades": 3.6}, "250 °C": {"prefactor_THz": 1.2, "log10_of_the_rate_per_second": {"r²SCAN": -12.3, "HSE06": -13.2, "DD-PBE0": -13.2, "HISS": -14.8, "HSE06, relaxed": -13.1}, "range_in_decades": 2.6}, "400 °C": {"prefactor_THz": 1.2, "log10_of_the_rate_per_second": {"r²SCAN": -6.8, "HSE06": -7.6, "DD-PBE0": -7.6, "HISS": -8.8, "HSE06, relaxed": -7.5}, "range_in_decades": 2.0}}}], "barriers_of_the_other_hops_that_were_found,_in_r²SCAN_at_the_lower_cutoff_eV": [2.98]}], "note_on_the_runs": "A run of rough relaxations has up to four, with the time of all and the steps of the longest.", "run_times": ["rough r²SCAN relaxations of a search, in our DFT code, 6 runs (172 atoms): 320 to 1,832 s each on 4 vCPUs (AMD EPYC, Intel Xeon).", "rough r²SCAN bands, with their saddles and descents, in our DFT code, 27 runs (172 atoms): 384 to 6,363 s each on 4 vCPUs (AMD EPYC, Intel Xeon).", "r²SCAN saddle search and single point, in our DFT code, 2 runs (172 atoms): 278 to 801 s each on 8 vCPUs (AMD EPYC, Intel Xeon).", "single points in HSE06, DD-PBE0, HISS, with the search for lower states, in our DFT code, 4 runs (172 atoms): 45 to 47 s each on one H100.", "HSE06 saddle search and single point, in our DFT code, 2 runs (172 atoms): 29 to 32 s each on one H100.", "r²SCAN relaxation and single point, in our DFT code, 2 runs (172 atoms): 431 to 943 s each on 8 vCPUs (Intel Xeon).", "HSE06 relaxation and single point, in our DFT code, 2 runs (172 atoms): 23 to 24 s each on one H100.", "the whole cell's rough r²SCAN force constants, by finite differences, in our DFT code, 4 runs (172 atoms): 195 to 266 s each on one H100.", "single points in r²SCAN, HSE06, DD-PBE0, HISS, with the search for lower states, in our DFT code, 2 runs (172 atoms): 46 to 71 s each on one H100."]}